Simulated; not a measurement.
{"formula": "LiBaHf2F11", "space_group": "I4/m", "property": "effective masses", "method": {"name": "r²SCAN without spin–orbit coupling or phonons, as the bare bands' conductivity masses, averaged over each edge's carriers at 300 K", "program": "The DFT code and BoltzTraP2 26.3.1"}, "notes": ["A carrier's mass is the harmonic mean over directions.", "The distance to the next band is the least at one k-point, among the states within 0.1 eV of the edge.", "A density-of-states mass gives the effective density of states at 300 K, and can lie under the conductivity mass where a band isn't parabolic.", "The remaining notes are on the crystal's structure and ground state.", "The gap of a halide in r²SCAN is typically 25 to 35% too narrow, by our tests."], "caution": "Some of these results are doubtful; see the notes after them.", "structure": {"cell": {"a": 8.152, "c": 11.242}, "sites": [["Li", "4d", 0, 0.5, 0.25], ["Ba", "4e", 0, 0, 0.1929], ["Hf", "8h", 0.215, 0.3635, 0], ["F", "4c", 0, 0.5, 0], ["F", "8h", 0.12, 0.8123, 0], ["F", "16i", 0.0734, 0.2055, 0.3958], ["F", "16i", 0.1111, 0.3257, 0.1637]], "relaxed_in": "r²SCAN", "starting_structure": "a guess, made by putting other elements into another crystal's structure, and relaxing or resizing it with learned potentials"}, "values": {"electron_mass_mₑ": 10, "electron_masses_by_direction_mₑ": {"in the ab plane": 8.0, "along c": 21}, "electron_density_of_states_mass_mₑ": 6.2, "effective_density_of_conduction_states_at_300_K_per_cm3": 3.9e+20, "conduction_bottom_at": "Γ", "distance_to_the_next_conduction_band_eV": 0.01, "hole_mass_mₑ": 9.4, "hole_masses_by_direction_mₑ": {"in the ab plane": 15, "along c": 5.5}, "hole_density_of_states_mass_mₑ": 11, "effective_density_of_valence_states_at_300_K_per_cm3": 9.2e+20, "valence_top_at": "Γ", "distance_to_the_next_valence_band_eV": 0.0}, "ground_state": {"method": "r²SCAN", "program": "dft", "energy_above_hull_meV_per_atom": 0, "magnetic_order": "none"}, "notes_on_the_results": {"on_the_method": {"known_error": "We have no test on bands as narrow as its electrons' and holes', whose masses depend strongly on the functional, and whose real carriers often hop as small polarons."}}, "run_times": {"this_property": ["r²SCAN single point with band energies, 4 runs (30 atoms, 3×3×3 k-mesh): from 9 s (bands at 21 k-points) to 88 s (bands at 320 k-points) on 16 vCPUs (Intel Xeon), summing to 3.5 min.", "r²SCAN single point with band energies (30 atoms, 3×3×3 k-mesh, bands at 13 k-points): 35 s on 4 vCPUs (Intel Xeon).", "BoltzTraP2, band interpolation and Boltzmann transport (30 atoms, 16 bands, 152 irreducible k-points): 9 s on 4 vCPUs (AMD EPYC).", "Together these used 59 vCPU-minutes."]}}